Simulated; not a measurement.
{"formula": "La17Al4Ge9N33", "space_group": "F-43m", "property": "orbital make-up of the electronic states", "method": {"name": "r²SCAN, with Löwdin's projections of the states", "program": "our DFT code", "known_error": "In our tests on 61 crystals, our DFT code and VASP agreed within 0.05 eV on a centre and 1 point on a share nine times in ten, but another choice of orbitals often changes a share by 10 to 60% of itself, and typically moves a centre by 0.1 eV, or by 0.3 for an early metal's d and 0.7 for a metal's p."}, "notes": ["Our DFT code projects the states on free atoms' orbitals, made orthogonal by Löwdin's method, and our own script averages over energy, so counts and shares are approximate.", "A shell's centre is the mean energy of the middle 80% of its filled states, over all its element's atoms, and its marks are the means around their 10% and 90% points. Its count includes its share of the bonds, so a formally empty shell has one too.", "What a shell has below the lowest energy that is counted, as in the 2s bands of N, O and F, is left out, so its count can be short.", "Energies are from the valence-band top, and states are counted down to −12 eV, or −17 for Ge 4s. A shell may have gaps between its marks, so its centre is a mean and needn't be a level. Weight in a distant band can pull a mark far out, and the centre too.", "The shares of the highest filled and the lowest empty state are means over any states that are degenerate with them. Those within 0.3 eV can differ, since a flatter band nearby can outweigh that state.", "The rest of the states lies in shells that aren't named, such as most elements' outer s, or in no orbital, as between the atoms. Most metals' empty p shells aren't projected on, so their neighbours' counts and shares take in part of that weight.", "The d shell of La is wide enough to take in part of the neighbours' states, so its weight in the filled states can be too high.", "The f shell of La is empty in the free atom, so its count is mixed in from other states, and its weight in the filled states depends much on the projection.", "r²SCAN puts the empty f levels of La too low, so their share of the lowest empty states can be too high.", "The remaining notes are on the crystal's structure and ground state.", "The gap in r²SCAN is typically 20 to 30% too narrow, by our tests."], "structure": {"cell": {"a": 15.658}, "sites": [["La", "4a", 0, 0, 0], ["La", "16e", 0.8366, 0.8366, 0.8366], ["La", "24f", 0.2419, 0, 0], ["La", "24g", 0.0428, 0.25, 0.25], ["Al", "16e", 0.4289, 0.4289, 0.4289], ["Ge", "4c", 0.25, 0.25, 0.25], ["Ge", "16e", 0.1153, 0.1153, 0.1153], ["Ge", "16e", 0.6149, 0.6149, 0.6149], ["N", "4b", 0.5, 0.5, 0.5], ["N", "16e", 0.1838, 0.1838, 0.1838], ["N", "16e", 0.682, 0.682, 0.682], ["N", "48h", 0.1393, 0.1393, 0.0029], ["N", "48h", 0.1394, 0.1394, 0.5]], "relaxed_in": "r²SCAN", "starting_structure": "a guess, made by putting other elements into another crystal's structure, and relaxing or resizing it with learned potentials"}, "values": {"filled_shells": {"La 5d": {"electrons_per_atom": 1.3, "centre_eV": -2.08, "lower_mark_eV": -4.4, "upper_mark_eV": -0.6}, "La 4f": {"electrons_per_atom": 0.2, "centre_eV": -1.17, "lower_mark_eV": -3.7, "upper_mark_eV": -0.3}, "Al 3p": {"electrons_per_atom": 0.8, "centre_eV": -2.86, "lower_mark_eV": -5.0, "upper_mark_eV": -1.0}, "Ge 4s": {"electrons_per_atom": 0.8, "centre_eV": -9.47, "lower_mark_eV": -15.5, "upper_mark_eV": -4.9}, "Ge 4p": {"electrons_per_atom": 1.2, "centre_eV": -3.84, "lower_mark_eV": -7.7, "upper_mark_eV": -2.0}, "N 2p": {"electrons_per_atom": 4.2, "centre_eV": -1.87, "lower_mark_eV": -4.7, "upper_mark_eV": -0.4}}, "shares_within_0.3_eV_of_the_valence_band_top_percent": {"N 2p": 84, "La 5d": 5, "La 4f": 5, "the rest": 4}, "shares_within_0.3_eV_of_the_conduction_band_bottom_percent": {"La 5d": 75, "La 4f": 9, "N 2p": 9, "Ge 4p": 2, "Ge 4s": 1, "Al 3p": 1, "the rest": 4}, "shares_of_the_highest_filled_state_percent": {"N 2p": 87, "La 4f": 11, "La 5d": 1, "the rest": 1}, "shares_of_the_lowest_empty_state_percent": {"La 5d": 81, "N 2p": 11, "La 4f": 2, "Al 3p": 1, "Ge 4p": 1, "the rest": 4}}, "ground_state": {"method": "r²SCAN", "program": "our DFT code", "energy_above_hull_meV_per_atom": 0, "magnetic_order": "none"}, "run_times": {"this_property": ["Our DFT code, r²SCAN single point with density of states (63 atoms, 3×3×3 k-mesh, 6×6×6 k-mesh for the density of states): 3.7 min on 16 vCPUs (AMD EPYC)."]}}